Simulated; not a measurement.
{"formula": "Al4SnSe7", "space_group": "Pc", "property": "orbital make-up of the electronic states", "method": {"name": "r²SCAN+rVV10, with Löwdin's projections of the states", "program": "our DFT code", "known_error": "In our tests on 61 crystals, our DFT code and VASP agreed within 0.05 eV on a centre and 1 point on a share nine times in ten, but another choice of orbitals often changes a share by 10 to 60% of itself, and typically moves a centre by 0.1 eV, or by 0.3 for an early metal's d and 0.7 for a metal's p."}, "notes": ["Our DFT code projects the states on free atoms' orbitals, made orthogonal by Löwdin's method, and our own script averages over energy, so counts and shares are approximate.", "A shell's centre is the mean energy of the middle 80% of its filled states, over all its element's atoms, and its marks are the means around their 10% and 90% points. Its count includes its share of the bonds, so a formally empty shell has one too.", "Energies are from the valence-band top, and states are counted down to −17 eV. A shell may have gaps between its marks, so its centre is a mean and needn't be a level. Weight in a distant band can pull a mark far out, and the centre too.", "The shares of the highest filled and the lowest empty state are means over any states that are degenerate with them. Those within 0.3 eV can differ, since a flatter band nearby can outweigh that state.", "The rest of the states lies in shells that aren't named, such as most elements' outer s, or in no orbital, as between the atoms.", "These states are calculated without spin–orbit coupling, which would split Se 4p and Sn 5p.", "The remaining notes are on the crystal's structure and ground state.", "The gap in r²SCAN+rVV10 is typically 20 to 30% too narrow, by our tests."], "values": {"filled_shells": {"Al 3p": {"electrons_per_atom": 1.7, "centre_eV": null, "lower_mark_eV": null, "upper_mark_eV": -1.5}, "Sn 5s": {"electrons_per_atom": 1.9, "centre_eV": -5.0, "lower_mark_eV": -6.9, "upper_mark_eV": -0.5}, "Sn 5p": {"electrons_per_atom": 1.7, "centre_eV": null, "lower_mark_eV": null, "upper_mark_eV": -0.5}, "Se 4p": {"electrons_per_atom": 4.6, "centre_eV": -2.24, "lower_mark_eV": -5.0, "upper_mark_eV": -0.5}}, "shares_within_0.3_eV_of_the_valence_band_top_percent": {"Se 4p": 85, "Sn 5s": 6, "Sn 5p": 4, "Al 3p": 2, "the rest": 3}, "shares_within_0.3_eV_of_the_conduction_band_bottom_percent": {"Sn 5p": 39, "Al 3p": 23, "Se 4p": 12, "Sn 5s": 1, "the rest": 26}, "shares_of_the_highest_filled_state_percent": {"Se 4p": 70, "Sn 5s": 14, "Sn 5p": 11, "Al 3p": 3, "the rest": 3}, "shares_of_the_lowest_empty_state_percent": {"Sn 5p": 36, "Al 3p": 23, "Se 4p": 8, "Sn 5s": 2, "the rest": 30}}, "structure": {"cell": {"a": 7.597, "b": 6.685, "c": 13.022, "beta": 106.45}, "sites": [["Al", "2a", 0, 0.0598, 0], ["Al", "2a", 0.2489, 0.4235, 0.5067], ["Al", "2a", 0.3708, 0.2467, 0.2404], ["Al", "2a", 0.5041, 0.0722, 0.0025], ["Sn", "2a", 0.8457, 0.3657, 0.1917], ["Se", "2a", 0.0914, 0.0582, 0.1922], ["Se", "2a", 0.2144, 0.2437, 0.9266], ["Se", "2a", 0.3669, 0.4165, 0.693], ["Se", "2a", 0.4807, 0.2654, 0.4364], ["Se", "2a", 0.6058, 0.053, 0.1946], ["Se", "2a", 0.7304, 0.2618, 0.9534], ["Se", "2a", 0.958, 0.2732, 0.4354]], "relaxed_in": "r²SCAN+rVV10", "starting_structure": "a guess, made by putting other elements into another crystal's structure, and relaxing or resizing it with learned potentials"}, "ground_state": {"method": "r²SCAN+rVV10", "program": "our DFT code", "energy_above_hull_meV_per_atom": 0, "magnetic_order": "none"}, "notes_on_the_results": {"notes": ["Part of Al 3p lies far down, among the s bands, which pull its lower mark down to −12.9 eV, and can pull its centre too, which comes out at −5.64 eV, so neither is given as a value.", "Part of Sn 5p lies far down, among the s bands, which pull its lower mark down to −9.3 eV, and can pull its centre too, which comes out at −2.30 eV, so neither is given as a value."]}, "run_times": {"this_property": ["Our DFT code, r²SCAN+rVV10 single point with density of states (24 atoms, 48 k-points, 360-point k-mesh for the density of states): 3.0 min on 16 vCPUs (AMD EPYC)."]}}